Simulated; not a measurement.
{"formula": "FrK3S2", "space_group": "Pmc2_1", "property": "orbital make-up of the electronic states", "method": {"name": "r²SCAN+rVV10, with Löwdin's projections of the states", "program": "our DFT code", "known_error": "In our tests on 61 crystals, our DFT code and VASP agreed within 0.05 eV on a centre and 1 point on a share nine times in ten, but another choice of orbitals often changes a share by 10 to 60% of itself, and typically moves a centre by 0.1 eV, or by 0.3 for an early metal's d and 0.7 for a metal's p."}, "notes": ["Our DFT code projects the states on free atoms' orbitals, made orthogonal by Löwdin's method, and our own script averages over energy, so counts and shares are approximate.", "A shell's centre is the mean energy of the middle 80% of its filled states, over all its element's atoms, and its marks are the means around their 10% and 90% points. Its count includes its share of the bonds, so a formally empty shell has one too.", "Energies are from the valence-band top, and states are counted down to −17 eV. A shell may have gaps between its marks, so its centre is a mean and needn't be a level. Weight in a distant band can pull a mark far out, and the centre too.", "The shares of the highest filled and the lowest empty state are means over any states that are degenerate with them. Those within 0.3 eV can differ, since a flatter band nearby can outweigh that state.", "The values leave out spin–orbit coupling.", "The remaining notes are on the crystal's structure and ground state.", "Nearly all the compounds of Fr from which the hull is built are copies of like elements' compounds, so a missing competing phase is likelier than usual.", "The gap in r²SCAN+rVV10 is typically 20 to 30% too narrow, by our tests."], "caution": "Some of these results are doubtful; see the notes after them.", "values": {"filled_shells": {"K 3p": {"electrons_per_atom": 6.0, "centre_eV": -13.52, "lower_mark_eV": -13.9, "upper_mark_eV": -13.1}, "S 3p": {"electrons_per_atom": 5.4, "centre_eV": -0.49, "lower_mark_eV": -0.9, "upper_mark_eV": -0.2}}, "shares_within_0.3_eV_of_the_valence_band_top_percent": {"S 3p": 93, "the rest": 7}, "shares_within_0.3_eV_of_the_conduction_band_bottom_percent": {"S 3p": 4, "the rest": 96}, "shares_of_the_highest_filled_state_percent": {"S 3p": 93, "the rest": 7}, "shares_of_the_lowest_empty_state_percent": {"the rest": 100}}, "structure": {"cell": {"a": 5.043, "b": 9.419, "c": 8.272}, "sites": [["Fr", "2a", 0, 0.0702, 0], ["K", "2a", 0, 0.3293, 0.3762], ["K", "2b", 0.5, 0.1776, 0.6724], ["K", "2b", 0.5, 0.4322, 0.0489], ["S", "2a", 0, 0.366, 0.7526], ["S", "2b", 0.5, 0.1547, 0.2879]], "relaxed_in": "r²SCAN+rVV10", "starting_structure": "a guess, made by putting other elements into another crystal's structure, with its cell estimated from like compounds, by learned potentials and a fit to DFT's volumes"}, "ground_state": {"method": "r²SCAN+rVV10", "program": "our DFT code", "energy_above_hull_meV_per_atom": 20, "magnetic_order": "none"}, "notes_on_the_results": {"notes": ["The highest energy at which K 3p holds most of the states is −13.03 eV, and the next band begins 2.65 eV above that.", "The rest of the states lies in shells that aren't named, such as most elements' outer s, or in no orbital, as between the atoms. At the conduction-band bottom it is so large that the named shells are a poor description. Most metals' empty p shells aren't projected on, so their neighbours' counts and shares take in part of that weight."]}, "run_times": {"this_property": ["Our DFT code, r²SCAN+rVV10 single point with density of states (12 atoms, 45 k-points, 462-point k-mesh for the density of states): 1.7 min on 16 vCPUs (Intel Xeon)."]}}